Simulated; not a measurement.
{"material": "P4₂/mnm MnF₂(100) on P6₃mc AlN(10-10)", "family": "junctions of semiconductors and insulators", "design": {"substrate": "AlN", "film": "MnF2", "fit": 1}, "method": "One abrupt interface between two stoichiometric slabs in vacuum, at 0 K, with the film strained to the substrate. Indices are on the axes of each space group's standard setting. Each crystal was relaxed beforehand in r²SCAN+rVV10 in VASP. The learned potential PET-MAD ranked its faces and endings, and with D3 chose the arrangement, and but for magnetic metals and some other magnets set the film's thinning and inner displacements and each slab's far face, which DFT holds as they are. r²SCAN+rVV10 in our DFT code (PAW, 480 eV, dipole correction) relaxed up to 6 Å on each side of the interface, and the same atoms of each slab alone, for up to three pairs of endings. The values are those of the pair with the highest work of separation less the cost of its two cuts, which is the potential's less what the bare slabs gain in DFT. Band edges are those of the unstrained bulk crystals in HSE06, plus any spin–orbit shift from r²SCAN in VASP, lined up by the atoms' potentials in each slab's middle, and followed to the interface along any field there.", "check_against_measurements": {"summary": "The valence offsets were compared with published measurements on 103 pairs, whatever face was measured, and the conduction offsets on 40, many of them derived from measured gaps. They were 0.91 and 0.93 eV off (root mean square). Half of the valence offsets were within 0.38 eV, but 19 missed by over 1 eV, and the worst by 3.9 eV. Sorted afterwards, those with a face that is said to be made neutral by a partly filled plane, or with a warning of a field, did no better than predicting no change, and those with a gap of over 6 eV were about 1.2 eV off. The work and the dipole are unchecked. About a fifth of the library was added after this comparison: most of its magnets, ordered alloys and semimetals, every crystal of over 24 atoms, and those with Pr, Nd or a noble gas.", "properties": {"valence offset": {"bar": "missed, with a mean error in a change of 0.92 eV, against a bar of 0.35 and 1.76 for predicting no change", "least_change_taken_as_resolved": "0.95 eV"}, "conduction offset": {"bar": "missed, with a mean error in a change of 0.70 eV, against a bar of 0.35 and 1.42 for predicting no change", "least_change_taken_as_resolved": "0.95 eV"}}}, "warnings": ["HSE06 can miss a magnet's gap by over 1 eV. It makes those of iron(III)'s and chromium(III)'s oxides too wide, and those of manganese(II)'s compounds too narrow.", "Nothing tests how far the two crystals would react in time, or whether this interface could be grown. Other faces, endings or oxygen contents can give very different values."], "caution": "Some of these results are doubtful; see the notes after them.", "substrate": {"formula": "AlN", "space_group": "P6_3mc", "lattice_lengths_A": [3.102, 3.102, 4.972], "face": "(10-10)", "cells_in_the_ending": 1, "outer_planes_before_relaxing": "AlN, AlN at 0.9 Å, AlN at 2.7 Å", "on_the_relaxed_bare_face": "each element's outermost atom lies at a depth of 0.0 Å for N and 0.2 Å for Al", "hse06_gap_eV": 5.64, "r2scan_rvv10_gap_without_spin_orbit_coupling_eV": 4.88, "spin_orbit_coupling_included": false, "bare_ionisation_energy_eV": 6.85, "bare_electron_affinity_eV": 1.21}, "film": {"formula": "MnF2", "space_group": "P4_2/mnm", "lattice_lengths_A": [4.835, 4.835, 3.29], "face": "(100)", "cells_in_the_ending": 1, "outer_planes_before_relaxing": "F, Mn at 0.9 Å, F at 1.9 Å, F at 2.4 Å", "on_the_relaxed_bare_face": "each element's outermost atom lies at a depth of 0.0 Å for F and 0.9 Å for Mn", "space_group_note": "The group is that without the spins. The cell was relaxed in a magnetic order of lower symmetry.", "note": "The lattice lengths are the unstrained crystal's, and the bare levels the strained film's.", "hse06_gap_eV": 4.82, "r2scan_rvv10_gap_without_spin_orbit_coupling_eV": 2.88, "spin_orbit_coupling_included": false, "bare_ionisation_energy_eV": 7.66, "bare_electron_affinity_eV": 2.85}, "fit": "5 cells of MnF₂(100) on 5 of AlN(10-10), with [01-1] along [1-21-3], in 77.1 Å² and 260 atoms; the film is strained by +0.2% and −3.3% in the plane and +1.7% along its normal", "values": {"valence_offset_eV": -0.33, "conduction_offset_eV": -1.16, "work_of_separation_J_per_m2": 1.74, "shortest_distance_across_A": 1.76, "interface_dipole_eV": 0.48, "alignment": "staggered (type II), with the lower conduction edge in MnF₂ and the higher valence edge in AlN"}, "standard_errors": {}, "definitions": {"valence_offset_eV": "The film's valence edge less the substrate's.", "conduction_offset_eV": "The film's conduction edge less the substrate's.", "work_of_separation_J_per_m2": "The energy to part the interface into two relaxed slabs, with the film still strained.", "shortest_distance_across_A": "The shortest distance between an atom of the substrate and one of the film.", "interface_dipole_eV": "How far joining raises the film's levels against the substrate's, from where a common vacuum level puts them."}, "search": ["the learned potential PET-MAD, with D3's dispersion, relaxed 32 placings, and has a work of separation of 0.73 J/m² for this one", "AlN ends, before relaxing and in one cell of its face, in AlN, AlN at 0.9 Å, AlN at 2.7 Å", "MnF₂ ends, before relaxing and in one cell of its face, in F, Mn at 0.9 Å, F at 1.9 Å, F at 2.4 Å", "the potential has no spin, and was given Zn in place of Mn", "in the search, magnetic MnF₂ kept its bulk's structure throughout"], "other_endings": [], "bonding": "shortest distance across 1.76 Å (F–Al, the film's atom first); contacts within 1.17 times their covalent radii and 0.7 Å of both atoms' shortest: F–Al 5.2 per nm² at 1.76–1.77 Å, Mn–N 3.9 per nm² at 2.07–2.12 Å", "magnetism": ["bulk MnF₂ is antiferromagnetic, with 4.6 µB on Mn, which came lowest from 7 collinear starts in VASP's r²SCAN before it was relaxed, by 15 meV for each magnetic atom; longer and non-collinear orders weren't tried, and the real crystal's may differ", "in our DFT code's spheres, which differ from VASP's, its magnetic atoms nearest the interface have 4.0 to 4.1 µB on Mn, against 4.1 µB on Mn at the bare face; inside the slab they have 4.2 µB on Mn", "MnF₂'s cells are counted as magnetic ones, and its slab's moments needn't cancel", "with spins started as in the bulk, the joined cell has 0.0 µB, and its parts 0.0"], "moments_of_the_structures_atoms_bohr_magnetons": [-0.0, 0.0, -0.0, -0.0, -0.0, -0.0, 0.0, 0.0, 0.0, 0.0, 0.0, 0.0, 0.0, 0.0, 0.0, 0.0, 0.0, -0.0, 0.0, 0.0, 0.0, 0.0, 0.0, 0.0, 0.0, 0.0, -0.0, 0.01, -0.0, 0.0, 0.0, -0.0, -0.0, -0.0, -0.0, 0.0, 0.0, 0.0, 0.0, 0.0, 0.0, -0.0, 0.0, 0.0, 0.0, 0.0, 0.0, 0.0, 0.0, 0.0, 0.0, 0.0, 0.0, 0.0, 0.0, 0.02, -0.0, 0.0, -0.0, -0.0, -0.0, -0.0, -0.0, 0.0, 0.0, -0.0, 0.0, 0.0, 0.0, 0.0, 0.0, 0.0, 0.0, -0.0, 0.0, 0.0, 0.0, 0.0, 0.0, 0.0, 0.0, 0.0, 0.0, 0.02, -0.0, 0.0, -0.0, -0.0, -0.0, -0.0, 0.0, 0.0, 0.0, -0.0, 0.0, -0.0, 0.0, 0.0, 0.0, 0.0, 0.0, 0.0, 0.0, 0.0, 0.0, 0.0, 0.0, 0.0, 0.0, 0.0, 0.0, 0.03, -0.0, 0.0, -0.0, -0.0, -0.0, -0.0, 0.0, -0.0, -0.0, -0.0, 0.0, -0.0, 0.0, 0.0, 0.0, 0.0, 0.0, -0.0, 0.0, 0.0, 0.0, 0.0, 0.0, 0.0, 0.0, 0.0, 0.0, 0.01, -0.07, -4.17, -0.02, 0.03, 4.19, 0.03, -0.03, -4.19, -0.03, 0.03, 4.19, 0.03, -0.03, -4.19, -0.03, 0.03, 4.19, 0.03, -0.03, -4.22, -0.05, 0.05, 4.05, 0.05, -0.07, -4.17, -0.02, 0.03, 4.19, 0.03, -0.03, -4.19, -0.03, 0.03, 4.19, 0.03, -0.03, -4.19, -0.03, 0.03, 4.2, 0.03, -0.02, -4.08, -0.02, 0.02, 4.12, 0.05, -0.07, -4.17, -0.02, 0.03, 4.19, 0.03, -0.03, -4.19, -0.03, 0.03, 4.19, 0.03, -0.03, -4.19, -0.03, 0.03, 4.19, 0.03, -0.03, -4.15, -0.03, 0.04, 4.1, 0.03, -0.07, -4.17, -0.02, 0.03, 4.19, 0.03, -0.03, -4.19, -0.03, 0.03, 4.19, 0.03, -0.03, -4.19, -0.03, 0.03, 4.16, 0.03, -0.02, -4.22, -0.0, 0.05, 4.08, 0.05, -0.07, -4.17, -0.02, 0.03, 4.19, 0.03, -0.03, -4.19, -0.03, 0.03, 4.19, 0.03, -0.03, -4.19, -0.03, 0.03, 4.19, 0.03, -0.03, -4.13, -0.04, 0.04, 4.11, 0.05], "structure": {"cell_A": [[3.102, 4.972, 0.0], [-12.406, 4.972, 0.0], [0.0, 0.0, 51.2]], "symbols": "Al N Al N Al N Al N Al N Al N Al N Al N Al N Al N Al N Al N Al N Al N Al N Al N Al N Al N Al N Al N Al N Al N Al N Al N Al N Al N Al N Al N Al N Al N Al N Al N Al N Al N Al N Al N Al N Al N Al N Al N Al N Al N Al N Al N Al N Al N Al N Al N Al N Al N Al N Al N Al N Al N Al N Al N Al N Al N Al N Al N Al N Al N Al N Al N Al N Al N Al N Al N Al N Al N F Mn F F Mn F F Mn F F Mn F F Mn F F Mn F F Mn F F Mn F F Mn F F Mn F F Mn F F Mn F F Mn F F Mn F F Mn F F Mn F F Mn F F Mn F F Mn F F Mn F F Mn F F Mn F F Mn F F Mn F F Mn F F Mn F F Mn F F Mn F F Mn F F Mn F F Mn F F Mn F F Mn F F Mn F F Mn F F Mn F F Mn F F Mn F F Mn F F Mn F", "substrate_atoms": 140, "positions_from_the_learned_potential_A": [[-9.31, 4.84, 6.85], [-6.2, 8.06, 6.66], [-7.75, 7.48, 7.42], [-7.76, 5.58, 7.49], [-10.86, 4.95, 9.33], [-7.76, 8.04, 9.3], [-9.31, 7.46, 10.18], [-9.31, 5.56, 10.18], [-9.3, 4.96, 11.98], [-6.2, 8.04, 11.98], [-7.75, 7.45, 12.87], [-7.75, 5.55, 12.87], [-10.86, 4.96, 14.66], [-7.75, 8.04, 14.66], [-9.3, 7.45, 15.56], [-9.3, 5.55, 15.56], [-9.3, 4.96, 17.35], [-6.2, 8.04, 17.35], [-7.75, 7.45, 18.25], [-7.75, 5.55, 18.25], [-10.85, 4.97, 20.03], [-7.74, 8.04, 20.03], [-9.31, 7.45, 20.89], [-9.32, 5.57, 20.92], [-9.33, 5.08, 22.81], [-6.18, 8.15, 22.77], [-7.72, 7.35, 23.29], [-7.69, 5.62, 23.37], [-6.21, 4.84, 6.85], [-6.2, 3.09, 6.66], [-4.65, 7.48, 7.42], [-4.65, 5.58, 7.49], [-7.76, 4.95, 9.33], [-4.65, 8.04, 9.3], [-6.2, 7.46, 10.18], [-6.2, 5.56, 10.18], [-6.2, 4.96, 11.98], [-6.2, 3.07, 11.98], [-4.65, 7.45, 12.87], [-4.65, 5.55, 12.87], [-7.75, 4.96, 14.66], [-4.65, 8.04, 14.66], [-6.2, 7.45, 15.56], [-6.2, 5.55, 15.56], [-6.2, 4.96, 17.35], [-6.2, 3.07, 17.35], [-4.65, 7.45, 18.25], [-4.65, 5.55, 18.25], [-7.76, 4.99, 20.05], [-4.64, 8.06, 20.04], [-6.18, 7.46, 20.91], [-6.18, 5.58, 20.87], [-6.17, 4.99, 22.68], [-6.22, 3.1, 22.72], [-4.65, 7.4, 23.53], [-4.7, 5.62, 23.49], [-3.1, 4.84, 6.85], [-3.1, 3.09, 6.66], [-4.65, 2.5, 7.42], [-1.55, 5.58, 7.49], [-4.65, 4.95, 9.33], [-4.65, 3.06, 9.3], [-6.2, 2.49, 10.18], [-3.1, 5.56, 10.18], [-3.1, 4.96, 11.98], [-3.1, 3.07, 11.98], [-4.65, 2.48, 12.87], [-1.55, 5.55, 12.87], [-4.65, 4.96, 14.66], [-4.65, 3.07, 14.66], [-3.1, 7.45, 15.56], [-3.1, 5.55, 15.56], [-3.1, 4.96, 17.35], [-3.1, 3.07, 17.35], [-4.65, 2.48, 18.25], [-1.55, 5.55, 18.25], [-4.64, 4.97, 20.04], [-4.65, 3.06, 20.05], [-3.12, 7.42, 20.91], [-3.1, 5.53, 20.96], [-3.11, 4.97, 22.88], [-3.07, 3.07, 22.77], [-4.66, 2.38, 23.31], [-1.54, 5.61, 23.59], [-9.31, 9.81, 6.85], [-9.31, 8.06, 6.66], [1.55, 2.5, 7.42], [-10.86, 5.58, 7.49], [1.55, 4.95, 9.33], [1.55, 3.06, 9.3], [-0.0, 2.49, 10.18], [-0.0, 0.59, 10.18], [-9.3, 9.94, 11.98], [-9.3, 8.04, 11.98], [-10.86, 7.45, 12.87], [-10.86, 5.55, 12.87], [1.55, 4.96, 14.66], [1.55, 3.07, 14.66], [0.0, 2.48, 15.56], [0.0, 0.58, 15.56], [-9.3, 9.94, 17.35], [-9.3, 8.04, 17.35], [-10.86, 7.45, 18.25], [-10.86, 5.55, 18.25], [1.55, 4.98, 20.05], [1.54, 3.08, 20.05], [-0.01, 2.47, 20.94], [0.02, 0.6, 20.88], [-12.32, 5.04, 22.72], [-9.23, 8.12, 22.67], [1.59, 2.66, 23.5], [-10.88, 5.8, 23.57], [-0.0, 4.84, 6.85], [-0.0, 3.09, 6.66], [-1.55, 2.5, 7.42], [1.55, 5.58, 7.49], [-1.55, 4.95, 9.33], [-1.55, 3.06, 9.3], [-3.1, 2.49, 10.18], [-0.0, 5.56, 10.18], [-0.0, 4.96, 11.98], [-0.0, 3.07, 11.98], [-1.55, 2.48, 12.87], [1.55, 5.55, 12.87], [-1.55, 4.96, 14.66], [-1.55, 3.07, 14.66], [-3.1, 2.48, 15.56], [0.0, 5.55, 15.56], [-0.0, 4.96, 17.35], [-0.0, 3.07, 17.35], [-1.55, 2.48, 18.25], [1.55, 5.55, 18.25], [-1.57, 4.96, 20.04], [-1.55, 3.06, 20.04], [-3.09, 2.47, 20.91], [-0.03, 5.55, 20.9], [-0.08, 4.92, 22.71], [-0.11, 3.04, 22.8], [-1.61, 2.18, 23.52], [1.54, 5.37, 23.34], [-7.46, 8.03, 44.54], [-7.69, 6.15, 43.58], [-9.16, 7.25, 42.61], [-6.37, 6.75, 42.08], [-10.48, 6.64, 41.12], [-9.01, 5.54, 40.16], [-7.46, 8.03, 39.62], [-7.69, 6.15, 38.66], [-9.16, 7.25, 37.7], [-6.37, 6.75, 37.17], [-10.48, 6.64, 36.2], [-9.01, 5.54, 35.24], [-7.46, 8.03, 34.71], [-7.69, 6.15, 33.74], [-9.16, 7.25, 32.78], [-6.37, 6.75, 32.25], [-10.48, 6.64, 31.29], [-9.01, 5.54, 30.32], [-7.46, 8.03, 29.79], [-7.69, 6.15, 28.83], [-9.16, 7.25, 27.86], [-6.37, 6.75, 27.33], [-6.14, 8.63, 26.37], [-9.01, 5.54, 25.41], [-6.22, 5.04, 44.54], [-6.45, 3.16, 43.58], [-7.92, 4.26, 42.61], [-5.13, 3.77, 42.08], [-6.14, 8.63, 41.12], [-4.67, 7.53, 40.16], [-6.22, 5.04, 39.62], [-6.45, 3.16, 38.66], [-7.92, 4.26, 37.7], [-5.13, 3.77, 37.17], [-6.14, 8.63, 36.2], [-4.67, 7.53, 35.24], [-6.22, 5.04, 34.71], [-6.45, 3.16, 33.74], [-7.92, 4.26, 32.78], [-5.13, 3.77, 32.25], [-6.14, 8.63, 31.29], [-4.67, 7.53, 30.32], [-6.22, 5.04, 29.79], [-6.45, 3.16, 28.83], [-7.92, 4.26, 27.86], [-5.13, 3.77, 27.33], [-4.9, 5.65, 26.37], [-4.67, 7.53, 25.41], [-0.64, 4.05, 44.54], [-0.87, 2.17, 43.58], [-2.34, 3.27, 42.61], [0.45, 2.77, 42.08], [-3.66, 2.67, 41.12], [-2.19, 1.56, 40.16], [-0.64, 4.05, 39.62], [-0.87, 2.17, 38.66], [-2.34, 3.27, 37.7], [0.45, 2.77, 37.17], [-3.66, 2.67, 36.2], [-2.19, 1.56, 35.24], [-0.64, 4.05, 34.71], [-0.87, 2.17, 33.74], [-2.34, 3.27, 32.78], [0.45, 2.77, 32.25], [-3.66, 2.67, 31.29], [-2.19, 1.56, 30.32], [-0.64, 4.05, 29.79], [-0.87, 2.17, 28.83], [-2.34, 3.27, 27.86], [0.45, 2.77, 27.33], [0.68, 4.65, 26.37], [-2.19, 1.56, 25.41], [-4.98, 2.06, 44.54], [-2.11, 5.15, 43.58], [-3.58, 6.25, 42.61], [-0.79, 5.76, 42.08], [-4.9, 5.65, 41.12], [-3.43, 4.55, 40.16], [-4.98, 2.06, 39.62], [-2.11, 5.15, 38.66], [-3.58, 6.25, 37.7], [-0.79, 5.76, 37.17], [-4.9, 5.65, 36.2], [-3.43, 4.55, 35.24], [-4.98, 2.06, 34.71], [-2.11, 5.15, 33.74], [-3.58, 6.25, 32.78], [-0.79, 5.76, 32.25], [-4.9, 5.65, 31.29], [-3.43, 4.55, 30.32], [-4.98, 2.06, 29.79], [-2.11, 5.15, 28.83], [-3.58, 6.25, 27.86], [-0.79, 5.76, 27.33], [-3.66, 2.67, 26.37], [-3.43, 4.55, 25.41], [0.6, 1.07, 44.54], [-8.93, 9.13, 43.58], [2.0, 5.26, 42.61], [-10.71, 4.76, 42.08], [0.68, 4.65, 41.12], [2.15, 3.55, 40.16], [0.6, 1.07, 39.62], [-8.93, 9.13, 38.66], [2.0, 5.26, 37.7], [-10.71, 4.76, 37.17], [0.68, 4.65, 36.2], [2.15, 3.55, 35.24], [0.6, 1.07, 34.71], [-8.93, 9.13, 33.74], [2.0, 5.26, 32.78], [-10.71, 4.76, 32.25], [0.68, 4.65, 31.29], [2.15, 3.55, 30.32], [0.6, 1.07, 29.79], [-8.93, 9.13, 28.83], [2.0, 5.26, 27.86], [-10.71, 4.76, 27.33], [-10.48, 6.64, 26.37], [2.15, 3.55, 25.41]], "relaxed_positions_A": [[-9.31, 4.84, 6.85], [-6.2, 8.06, 6.66], [-7.75, 7.48, 7.42], [-7.76, 5.58, 7.49], [-10.86, 4.95, 9.33], [-7.76, 8.04, 9.3], [-9.31, 7.46, 10.18], [-9.31, 5.56, 10.18], [-9.3, 4.96, 11.98], [-6.2, 8.04, 11.98], [-7.75, 7.45, 12.87], [-7.75, 5.55, 12.87], [-10.86, 4.96, 14.66], [-7.75, 8.04, 14.66], [-9.3, 7.45, 15.56], [-9.3, 5.55, 15.56], [-9.3, 4.96, 17.35], [-6.2, 8.04, 17.35], [-7.75, 7.45, 18.25], [-7.75, 5.55, 18.25], [-10.87, 4.98, 20.05], [-7.76, 8.05, 20.04], [-9.33, 7.46, 20.9], [-9.32, 5.56, 20.95], [-9.3, 5.0, 22.8], [-6.2, 8.08, 22.73], [-7.76, 7.35, 23.32], [-7.75, 5.6, 23.55], [-6.21, 4.84, 6.85], [-6.2, 3.09, 6.66], [-4.65, 7.48, 7.42], [-4.65, 5.58, 7.49], [-7.76, 4.95, 9.33], [-4.65, 8.04, 9.3], [-6.2, 7.46, 10.18], [-6.2, 5.56, 10.18], [-6.2, 4.96, 11.98], [-6.2, 3.07, 11.98], [-4.65, 7.45, 12.87], [-4.65, 5.55, 12.87], [-7.75, 4.96, 14.66], [-4.65, 8.04, 14.66], [-6.2, 7.45, 15.56], [-6.2, 5.55, 15.56], [-6.2, 4.96, 17.35], [-6.2, 3.07, 17.35], [-4.65, 7.45, 18.25], [-4.65, 5.55, 18.25], [-7.76, 4.98, 20.05], [-4.66, 8.06, 20.02], [-6.2, 7.46, 20.9], [-6.2, 5.57, 20.92], [-6.22, 4.98, 22.75], [-6.25, 3.09, 22.65], [-4.64, 7.39, 23.5], [-4.66, 5.55, 23.61], [-3.1, 4.84, 6.85], [-3.1, 3.09, 6.66], [-4.65, 2.5, 7.42], [-1.55, 5.58, 7.49], [-4.65, 4.95, 9.33], [-4.65, 3.06, 9.3], [-6.2, 2.49, 10.18], [-3.1, 5.56, 10.18], [-3.1, 4.96, 11.98], [-3.1, 3.07, 11.98], [-4.65, 2.48, 12.87], [-1.55, 5.55, 12.87], [-4.65, 4.96, 14.66], [-4.65, 3.07, 14.66], [-3.1, 7.45, 15.56], [-3.1, 5.55, 15.56], [-3.1, 4.96, 17.35], [-3.1, 3.07, 17.35], [-4.65, 2.48, 18.25], [-1.55, 5.55, 18.25], [-4.65, 4.96, 20.04], [-4.66, 3.06, 20.03], [-3.12, 7.44, 20.88], [-3.11, 5.55, 20.92], [-3.09, 4.97, 22.76], [-3.12, 3.08, 22.67], [-4.69, 2.41, 23.39], [-1.57, 5.59, 23.6], [-9.31, 9.81, 6.85], [-9.31, 8.06, 6.66], [1.55, 2.5, 7.42], [-10.86, 5.58, 7.49], [1.55, 4.95, 9.33], [1.55, 3.06, 9.3], [-0.0, 2.49, 10.18], [-0.0, 0.59, 10.18], [-9.3, 9.94, 11.98], [-9.3, 8.04, 11.98], [-10.86, 7.45, 12.87], [-10.86, 5.55, 12.87], [1.55, 4.96, 14.66], [1.55, 3.07, 14.66], [0.0, 2.48, 15.56], [0.0, 0.58, 15.56], [-9.3, 9.94, 17.35], [-9.3, 8.04, 17.35], [-10.86, 7.45, 18.25], [-10.86, 5.55, 18.25], [1.55, 4.98, 20.05], [1.53, 3.07, 20.05], [-0.03, 2.49, 20.95], [-0.0, 0.6, 20.96], [-12.4, 5.02, 22.79], [-9.31, 8.09, 22.71], [1.54, 2.49, 23.51], [-10.85, 5.61, 23.68], [-0.0, 4.84, 6.85], [-0.0, 3.09, 6.66], [-1.55, 2.5, 7.42], [1.55, 5.58, 7.49], [-1.55, 4.95, 9.33], [-1.55, 3.06, 9.3], [-3.1, 2.49, 10.18], [-0.0, 5.56, 10.18], [0.0, 4.96, 11.98], [0.0, 3.07, 11.98], [-1.55, 2.48, 12.87], [1.55, 5.55, 12.87], [-1.55, 4.96, 14.66], [-1.55, 3.07, 14.66], [-3.1, 2.48, 15.56], [0.0, 5.55, 15.56], [0.0, 4.96, 17.35], [0.0, 3.07, 17.35], [-1.55, 2.48, 18.25], [1.55, 5.55, 18.25], [-1.56, 4.97, 20.05], [-1.55, 3.07, 20.03], [-3.1, 2.47, 20.9], [-0.0, 5.54, 20.94], [-0.05, 4.98, 22.79], [-0.05, 3.07, 22.79], [-1.64, 2.43, 23.6], [1.53, 5.54, 23.65], [-7.42, 7.4, 44.07], [-7.65, 5.52, 43.1], [-9.13, 6.62, 42.14], [-6.33, 6.12, 41.61], [-10.45, 6.01, 40.65], [-8.97, 4.91, 39.68], [-7.42, 7.4, 39.15], [-7.65, 5.52, 38.19], [-9.13, 6.62, 37.22], [-6.33, 6.12, 36.69], [-10.45, 6.01, 35.73], [-8.97, 4.91, 34.77], [-7.42, 7.4, 34.23], [-7.65, 5.52, 33.27], [-9.13, 6.62, 32.31], [-6.33, 6.12, 31.78], [-10.45, 6.01, 30.81], [-8.94, 4.9, 29.86], [-7.3, 7.39, 29.02], [-7.89, 5.46, 28.14], [-9.72, 6.62, 27.68], [-6.26, 5.92, 26.76], [-6.2, 7.91, 26.51], [-8.75, 4.88, 26.21], [-6.18, 4.42, 44.07], [-6.41, 2.53, 43.1], [-7.89, 3.64, 42.14], [-5.09, 3.14, 41.61], [-6.1, 8.0, 40.65], [-4.63, 6.9, 39.68], [-6.18, 4.42, 39.15], [-6.41, 2.53, 38.19], [-7.89, 3.64, 37.22], [-5.09, 3.14, 36.69], [-6.1, 8.0, 35.73], [-4.63, 6.9, 34.77], [-6.18, 4.42, 34.23], [-6.41, 2.53, 33.27], [-7.89, 3.64, 32.31], [-5.09, 3.14, 31.78], [-6.1, 8.0, 30.81], [-4.39, 6.92, 30.07], [-6.25, 4.62, 29.36], [-6.15, 2.69, 28.62], [-7.93, 3.29, 27.92], [-4.73, 3.68, 27.3], [-4.62, 5.15, 25.64], [-4.59, 7.72, 25.23], [-0.6, 3.42, 44.07], [-0.83, 1.54, 43.1], [-2.3, 2.64, 42.14], [0.49, 2.14, 41.61], [-3.62, 2.04, 40.65], [-2.15, 0.94, 39.68], [-0.6, 3.42, 39.15], [-0.83, 1.54, 38.19], [-2.3, 2.64, 37.22], [0.49, 2.14, 36.69], [-3.62, 2.04, 35.73], [-2.15, 0.94, 34.77], [-0.6, 3.42, 34.23], [-0.83, 1.54, 33.27], [-2.3, 2.64, 32.31], [0.49, 2.14, 31.78], [-3.62, 2.04, 30.81], [-2.0, 0.97, 30.03], [-0.52, 3.43, 29.23], [-0.74, 1.49, 28.46], [-2.48, 2.38, 27.73], [-0.06, 1.29, 26.48], [1.44, 5.06, 25.66], [-2.14, 2.69, 25.26], [-4.94, 1.43, 44.07], [-2.07, 4.52, 43.1], [-3.54, 5.62, 42.14], [-0.75, 5.13, 41.61], [-4.86, 5.02, 40.65], [-3.39, 3.92, 39.68], [-4.94, 1.43, 39.15], [-2.07, 4.52, 38.19], [-3.54, 5.62, 37.22], [-0.75, 5.13, 36.69], [-4.86, 5.02, 35.73], [-3.39, 3.92, 34.77], [-4.94, 1.43, 34.23], [-2.07, 4.52, 33.27], [-3.54, 5.62, 32.31], [-0.75, 5.13, 31.78], [-4.86, 5.02, 30.81], [-3.35, 3.93, 29.82], [-4.75, 1.3, 29.18], [-2.08, 4.39, 28.17], [-3.05, 5.93, 27.0], [-0.55, 4.91, 26.67], [-4.05, 1.88, 26.43], [-4.89, 3.08, 25.01], [0.64, 0.44, 44.07], [-8.89, 8.5, 43.1], [2.04, 4.63, 42.14], [-10.68, 4.13, 41.61], [0.72, 4.03, 40.65], [2.19, 2.92, 39.68], [0.64, 0.44, 39.15], [-8.89, 8.5, 38.19], [2.04, 4.63, 37.22], [-10.68, 4.13, 36.69], [0.72, 4.03, 35.73], [2.19, 2.92, 34.77], [0.64, 0.44, 34.23], [-8.89, 8.5, 33.27], [2.04, 4.63, 32.31], [-10.68, 4.13, 31.78], [0.72, 4.03, 30.81], [2.32, 2.95, 30.05], [0.74, 0.35, 29.28], [-9.05, 8.43, 28.35], [1.79, 4.54, 27.64], [-11.17, 3.73, 26.46], [-10.56, 5.76, 25.77], [1.73, 2.98, 25.2]], "largest_force_eV_per_A": 0.36}, "notes_on_the_results": {"warnings": ["The joined cell has rearranged, moving an atom of F in MnF₂ by 1.8 Å, and another search could end elsewhere.", "Relaxation hadn't settled in the joined cell (0.36 eV/Å)."]}, "run_times": ["structure search with the learned potential PET-MAD and D3 (260 atoms): 419 s on 16 vCPUs (AMD EPYC).", "r²SCAN+rVV10 potentials and edges of a bulk crystal in our DFT code, 2 runs (4 to 6 atoms): 4 to 6 s each on 16 vCPUs (AMD EPYC).", "HSE06 band edges of a bulk crystal in our DFT code, 2 runs (4 to 6 atoms): 8 to 20 s each on 16 vCPUs (Intel Xeon).", "r²SCAN+rVV10 relaxation of a slab in our DFT code, 3 runs (260 atoms): 3,615 to 3,852 s each on 60 vCPUs (Intel Xeon).", "r²SCAN+rVV10 single point of a slab in our DFT code (260 atoms): 366 s on 60 vCPUs (Intel Xeon).", "r²SCAN+rVV10 relaxation of a slab in our DFT code, 2 runs (120 to 140 atoms): 89 to 990 s each on 16 vCPUs (Intel Xeon).", "r²SCAN+rVV10 single point of a slab in our DFT code, 2 runs (120 to 140 atoms): 62 to 255 s each on 16 vCPUs (Intel Xeon)."]}